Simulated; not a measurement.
{"reaction": "BBr3 + Al(N(CH3)2)3 → BBr2N(CH3)2 + Al(N(CH3)2)2Br", "what": "Exchange of ligands in the gas: Br on B changes places with N(CH3)2 on the Al of Al(N(CH3)2)3.", "about": "One reaction of two uncharged molecules in the gas. The first is a precursor for atomic layer or chemical vapour deposition, a fragment of one or the product of its earlier exchanges, and the other a co-reactant, etchant, by-product or radical that it may meet. Such reactions run where doses overlap, and are only analogues of those on a surface. The reaction was listed by rule, so the same pair may react faster in another way, and its molecules may never have been made. Each is taken as a monomer, though some, such as BH3 and many of Al's, dimerise. Formulas show which atoms are joined, and no multiple bonds.", "method": {"program": "PySCF 2.15.1, in Gaussian basis sets with density fitting. Elements beyond Kr have scalar-relativistic core potentials, and lighter ones no relativity.", "search": "The learned potential OrbMol-v2 searched each molecule's shapes, conformers and spins. It sought the path from random guesses with the bonds half made, and by drawing the free molecules together, and followed each saddle down on both sides. Isomers of one complex are taken to interconvert freely.", "structures": "The lowest few forms of each molecule and the lowest path's saddles were relaxed in ωB97X-D3(BJ), in def2-TZVP with def2-SVP on C and H. So were that path's intermediates, and the reactants' complex and the deepest one where the potential binds them by over 34 kJ/mol, in one whole spin. That functional also gave the harmonic vibrations (by finite differences), the dipoles, the Mayer bond orders and the Hirshfeld charges, whose free atoms are spherical, spin-restricted Hartree–Fock ones.", "energies": "Single points on those structures in def2-TZVPD, with no counterpoise correction. ωB97M-V is the main method, and each molecule has the spin that is lowest in it. Open shells are unrestricted, and so is a singlet saddle, pair's complex or molecule with a partly filled d shell, where ωB97X-D3(BJ) finds that lower. Those states were tested for stability only in that functional, from which the others start. The d⁰ molecules of Cr, Ru and Os were tested too, unless a doubt says otherwise, but are taken as open shells only where all four functionals prefer that by 8 kJ/mol or more, since exact exchange favours it. Other singlet molecules are restricted and untested. r²SCAN has no exact exchange, and usually puts barriers too low. Spin–orbit coupling is left out, but for the levels of free O, OH and halogen atoms, which are from separate first-order PBE0 runs in our DFT code.", "thermal_terms": "Ideal gases at 1 bar, of rigid rotors with unscaled harmonic vibrations, each in one conformer. The entropy of modes under about 100 cm⁻¹ is damped by Grimme's formula. All the methods share these terms.", "rates": "Transition-state theory from the free reactants over each saddle, with Eckart's tunnelling. That is in series with their meeting, as hard spheres 5 Å across, and with the products' parting, by detailed balance with such a meeting (or for a single product, with its falling apart at kT/h). They're forward rates, in the limit of high pressure, with any complex in a steady state. An error of 10 kJ/mol changes one eightfold at 300 °C. The shared entropies' error can be tenfold too, and isn't in the spread."}, "known_errors": ["Against measurements on small molecules, ωB97M-V missed three of our five marks. Its reaction enthalpies are off by 7 kJ/mol on average (8%) in 27 cases with no transition metal, which passed, and by 20 (24%) in 14 with one, which missed. Its 16 rates of abstraction are off threefold on average, which passed. Its 12 other rates are off twentyfold, and their changes between like cases by 106%, which missed. The worst are its only two of transition metals: Ti(NMe2)4 with NH3 is ten million times too slow, for no known reason, and Fe(CO)4 with H2, which changes spin, 20,000 times too fast. Its 20 activation energies are off by 7 kJ/mol (42%), which missed. In that order CCSD(T), which lacks that Ti case, is off by 6%, 16%, elevenfold, eightfold and 21%. Four more cases have no calculated rate. Nearly all the rates are of silanes and germanes, and none is of Mo, W, Ru, Rh or Ir, nor of an exchange between centres, a silylation, an addition to an oxo or a transfer of O.", "In 47 random cases with a rate, most of them small, a separate search from other random starts gave one over ten times higher in 1 (2%), by 300,000 times, and over ten times lower in 2.", "DFT refines only the potential's lowest saddle for a stage, unless that fails. "], "molecules": {"BBr3": {"spin": "singlet", "reacting_bonds": ["B–Br 1.89 Å, order 1.38"], "charges_e": ["B +0.09"], "dipole_D": 0.0, "symmetry_number": 6}, "Al(N(CH3)2)3": {"spin": "singlet", "reacting_bonds": ["Al–N 1.78 Å, order 1.11"], "charges_e": ["Al +0.58"], "dipole_D": 0.0, "symmetry_number": 6}, "BBr2N(CH3)2": {"spin": "singlet", "reacting_bonds": ["B–N 1.39 Å, order 1.54"], "charges_e": ["B +0.12"], "dipole_D": 3.42, "symmetry_number": 2}, "Al(N(CH3)2)2Br": {"spin": "singlet", "reacting_bonds": ["Al–Br 2.26 Å, order 1.12"], "charges_e": ["Al +0.54"], "dipole_D": 2.36, "symmetry_number": 2}}, "reaction_enthalpy_at_298_K_kJ_mol": {"ωB97M-V": -163.3, "PW6B95-D3(BJ)": -161.5, "PBE0-D3(BJ)": -162.9, "r²SCAN-D4": -157.5, "range": "5.8 kJ/mol, 4% of their mean size", "signs": "agree"}, "of_which_zero_point_kJ_mol": 6.4, "reaction_entropy_at_298_K_J_mol_K": 18.2, "ωB97M-V_reaction_free_energy_at_1_bar_kJ_mol": {"100 °C": -170.1, "200 °C": -171.8, "300 °C": -173.4, "400 °C": -175.0}, "paths": [{"whole_spin": "singlet", "tries": 248, "path": "The lowest that one search found. A lower one may exist.", "another_search": "Those tries were in two searches, of which the other gave a path that DFT didn't confirm whole.", "stages": [{"no_barrier": "On the potential the free reactants can fall together into an intermediate with both the old and the new bonds with no barrier. ωB97X-D3(BJ) single points at 25 places on that approach, from +3 to -214 kJ/mol over those molecules in their lowest spins, show none over 4 kJ/mol, though one between two of them wouldn't show, and that functional and basis tend to bind more than ωB97M-V does."}, {"saddle_between": "an intermediate with both the old and the new bonds and the products' complex, by descents on the potential, whose saddle is like this one", "imaginary_mode_cm-1": "173i", "enthalpy_over_the_free_reactants_at_298_K_kJ_mol": {"ωB97M-V": -186.2, "PW6B95-D3(BJ)": -183.2, "PBE0-D3(BJ)": -183.2, "r²SCAN-D4": -172.7, "range": "13.5 kJ/mol, 7% of their mean size", "signs": "agree"}, "of_which_zero_point_kJ_mol": 9.5, "entropy_at_298_K_J_mol_K": -202.0, "parting": ["B–Br 2.51 Å, order 0.40", "Al–N 2.05 Å, order 0.52"], "forming": ["B–N 1.51 Å, order 1.04", "Al–Br 2.36 Å, order 0.83"], "charge_on_the_first_reactants_atoms_e": -0.1, "structure_Å": "Br 0.00 0.00 0.00; B -0.10 -2.43 -0.63; Br -0.41 -3.30 1.07; Br -1.58 -2.47 -1.86; Al 1.48 -0.45 -1.78; C 3.98 0.66 -2.53; H 4.25 1.72 -2.34; H 4.93 0.10 -2.63; H 3.46 0.63 -3.50; N 3.14 0.13 -1.47; C 3.76 0.29 -0.17; H 3.05 0.04 0.64; H 4.66 -0.35 -0.04; H 4.08 1.33 0.00; C 1.48 -3.31 -2.38; H 1.32 -4.36 -2.08; H 0.77 -3.05 -3.17; H 2.50 -3.20 -2.76; N 1.30 -2.41 -1.21; C 2.37 -2.70 -0.22; H 2.24 -2.06 0.66; H 3.34 -2.49 -0.68; H 2.32 -3.75 0.10; C -0.49 0.42 -3.68; H -0.35 1.30 -4.33; H -0.97 0.75 -2.74; H -1.21 -0.26 -4.19; N 0.76 -0.25 -3.40; C 1.39 -0.74 -4.61; H 1.61 0.09 -5.32; H 0.76 -1.47 -5.15; H 2.35 -1.23 -4.39"}], "lowest_complexes_found": [{"what": "the products' complex", "enthalpy_over_the_free_reactants_at_298_K_kJ_mol": {"ωB97M-V": -316.5, "PW6B95-D3(BJ)": -306.5, "PBE0-D3(BJ)": -311.7, "r²SCAN-D4": -293.5, "range": "23.0 kJ/mol, 7% of their mean size", "signs": "agree"}, "entropy_at_298_K_J_mol_K": -221.1, "parting": ["B–Br 3.86 Å, order 0.00", "Al–N 1.96 Å, order 0.64"], "forming": ["B–N 1.60 Å, order 0.88", "Al–Br 2.27 Å, order 1.13"], "other_bonds_between_the_two": ["B–N 1.60 Å, order 0.88"], "charge_on_the_first_reactants_atoms_e": -0.36}, {"what": "an intermediate with both the old and the new bonds", "enthalpy_over_the_free_reactants_at_298_K_kJ_mol": {"ωB97M-V": -183.7, "PW6B95-D3(BJ)": -179.7, "PBE0-D3(BJ)": -182.4, "r²SCAN-D4": -168.2, "range": "15.5 kJ/mol, 9% of their mean size", "signs": "agree"}, "entropy_at_298_K_J_mol_K": -193.2, "parting": ["B–Br 2.20 Å, order 0.71", "Al–N 2.00 Å, order 0.59"], "forming": ["B–N 1.55 Å, order 0.97", "Al–Br 2.42 Å, order 0.68"], "charge_on_the_first_reactants_atoms_e": -0.12}]}], "rates": {"°C": [100, 200, 300, 400], "log10_rate_constant_cm3_per_molecule_and_s": {"ωB97M-V": [-9.7, -9.6, -9.6, -9.5], "PW6B95-D3(BJ)": [-9.7, -9.6, -9.6, -9.5], "PBE0-D3(BJ)": [-9.7, -9.6, -9.6, -9.5], "r²SCAN-D4": [-9.7, -9.6, -9.6, -9.5], "range": [0.0, 0.0, 0.0, 0.0]}, "ωB97M-V_log10_chance_per_collision": [0.0, 0.0, 0.0, 0.0], "ωB97M-V_limited_at_300_°C_by": "the reactants' meeting, so this is only a ceiling, and the need to line up can make the real rate far lower", "ωB97M-V_tunnelling_factor_at_the_highest_saddle": [1.0, 1.0, 1.0, 1.0]}, "doubts": ["Some of these results are doubtful; see the notes after them."], "notes_on_the_results": {"doubts": ["Its highest saddle lies below the free reactants in electronic energy, where transition-state theory overstates the rate.", "At 100 °C and 1 bar a complex's free energy in ωB97M-V is 64 kJ/mol under both the free reactants' and the products'. So once collisions have cooled it the pair can be held there, and the products may come far more slowly than this rate, which counts only free reactants."]}, "run_times": ["search over shapes, conformers and spins, with the learned potential OrbMol-v2, 3 runs (4 to 20 atoms): 14 to 68 s each on 4 vCPUs (AMD EPYC).", "ωB97X-D3(BJ) relaxations and vibrations, and single points in four functionals, in PySCF, 3 runs (4 to 20 atoms): 130 to 1,232 s each on 8 vCPUs (AMD EPYC, Intel Xeon).", "search over shapes, conformers and spins, with the learned potential OrbMol-v2 (28 atoms): 123 s on 16 vCPUs (AMD EPYC).", "ωB97X-D3(BJ) relaxations and vibrations, and single points in four functionals, in PySCF (28 atoms): 1,302 s on 16 vCPUs (AMD EPYC).", "search for a reaction's path, with the learned potential OrbMol-v2, 2 runs (32 atoms): 2,179 to 2,241 s each on 16 vCPUs (AMD EPYC).", "ωB97X-D3(BJ) saddle search and vibrations, and single points in four functionals, in PySCF, 3 runs (32 atoms): 6,277 to 44,181 s each on 32 vCPUs (AMD EPYC).", "ωB97X-D3(BJ) relaxation of a complex, its vibrations, and single points in four functionals, in PySCF, 4 runs (32 atoms): 5,645 to 9,880 s each on 32 vCPUs (AMD EPYC, Intel Xeon).", "ωB97X-D3(BJ) single points along a path, in PySCF (32 atoms): 1,404 s on 32 vCPUs (AMD EPYC)."]}